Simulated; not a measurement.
{"reaction": "Mo(EtCp)2 + N2H4 → Mo(EtCp)2(NH2)2", "what": "Oxidative addition in the gas: the metal inserts into the N–NH2 bond of N2H4.", "abbreviations": {"EtCp": "ethylcyclopentadienyl, C7H9"}, "about": "One reaction of two uncharged molecules in the gas. The first is a precursor for atomic layer or chemical vapour deposition, a fragment of one or the product of its earlier exchanges, and the other a co-reactant, etchant, by-product or radical that it may meet. Such reactions run where doses overlap, and are only analogues of those on a surface. The reaction was listed by rule, so the same pair may react faster in another way, and its molecules may never have been made. Each is taken as a monomer, though some, such as BH3 and many of Al's, dimerise. Formulas show which atoms are joined, and no multiple bonds.", "method": {"program": "PySCF 2.15.1, in Gaussian basis sets with density fitting. Elements beyond Kr have scalar-relativistic core potentials, and lighter ones no relativity.", "search": "The learned potential OrbMol-v2 searched each molecule's shapes, conformers and spins. It sought the path from random guesses with the bonds half made, and by drawing the free molecules together, and followed each saddle down on both sides. Isomers of one complex are taken to interconvert freely.", "structures": "The lowest few forms of each molecule and the lowest path's saddles were relaxed in ωB97X-D3(BJ), in def2-TZVP with def2-SVP on C and H. So were that path's intermediates, and the reactants' complex and the deepest one where the potential binds them by over 34 kJ/mol, in one whole spin. That functional also gave the harmonic vibrations (by finite differences), the dipoles, the Mayer bond orders and the Hirshfeld charges, whose free atoms are spherical, spin-restricted Hartree–Fock ones.", "energies": "Single points on those structures in def2-TZVPD, with no counterpoise correction. ωB97M-V is the main method, and each molecule has the spin that is lowest in it. Open shells are unrestricted, and so is a singlet saddle, pair's complex or molecule with a partly filled d shell, where ωB97X-D3(BJ) finds that lower. Those states were tested for stability only in that functional, from which the others start. The d⁰ molecules of Cr, Ru and Os were tested too, unless a doubt says otherwise, but are taken as open shells only where all four functionals prefer that by 8 kJ/mol or more, since exact exchange favours it. Other singlet molecules are restricted and untested. r²SCAN has no exact exchange, and usually puts barriers too low. Spin–orbit coupling is left out, but for the levels of free O, OH and halogen atoms, which are from separate first-order PBE0 runs in our DFT code.", "thermal_terms": "Ideal gases at 1 bar, of rigid rotors with unscaled harmonic vibrations, each in one conformer. The entropy of modes under about 100 cm⁻¹ is damped by Grimme's formula. All the methods share these terms."}, "known_errors": ["Against measurements on small molecules, ωB97M-V missed three of our five marks. Its reaction enthalpies are off by 7 kJ/mol on average (8%) in 27 cases with no transition metal, which passed, and by 20 (24%) in 14 with one, which missed. Its 16 rates of abstraction are off threefold on average, which passed. Its 12 other rates are off twentyfold, and their changes between like cases by 106%, which missed. The worst are its only two of transition metals: Ti(NMe2)4 with NH3 is ten million times too slow, for no known reason, and Fe(CO)4 with H2, which changes spin, 20,000 times too fast. Its 20 activation energies are off by 7 kJ/mol (42%), which missed. In that order CCSD(T), which lacks that Ti case, is off by 6%, 16%, elevenfold, eightfold and 21%. Four more cases have no calculated rate. Nearly all the rates are of silanes and germanes, and none is of Mo, W, Ru, Rh or Ir, nor of an exchange between centres, a silylation, an addition to an oxo or a transfer of O.", "In 47 random cases with a rate, most of them small, a separate search from other random starts gave one over ten times higher in 1 (2%), by 300,000 times, and over ten times lower in 2.", "DFT refines only the potential's lowest saddle for a stage, unless that fails. "], "molecules": {"Mo(EtCp)2": {"spin": "triplet", "other_spins_over_it_kJ_mol": {"singlet, as one determinant that mixes spins (⟨S²⟩ is 0.99 in ωB97M-V), so the pure spin's gap can be twice this": {"ωB97M-V": 29.4, "PW6B95-D3(BJ)": 28.2, "PBE0-D3(BJ)": 30.3, "r²SCAN-D4": 33.1}}, "charges_e": ["Mo +0.36"], "dipole_D": 1.06, "symmetry_number": 2}, "N2H4": {"spin": "singlet", "reacting_bonds": ["N–N 1.42 Å, order 1.08"], "charges_e": ["N -0.23"], "dipole_D": 2.04, "symmetry_number": 2}, "Mo(EtCp)2(NH2)2": {"spin": "singlet", "reacting_bonds": ["Mo–N 2.06 Å, order 0.99"], "charges_e": ["Mo +0.57"], "dipole_D": 1.99, "symmetry_number": 1}}, "the_parted_bond_in_the_product": "N–N 2.56 Å, order 0.00", "reaction_enthalpy_at_298_K_kJ_mol": {"ωB97M-V": -173.6, "PW6B95-D3(BJ)": -187.8, "PBE0-D3(BJ)": -170.9, "r²SCAN-D4": -208.6, "range": "37.7 kJ/mol, 20% of their mean size", "signs": "agree"}, "of_which_zero_point_kJ_mol": 5.7, "reaction_entropy_at_298_K_J_mol_K": -201.2, "ωB97M-V_reaction_free_energy_at_1_bar_kJ_mol": {"100 °C": -98.9, "200 °C": -79.7, "300 °C": -61.0, "400 °C": -42.7}, "doubts": ["A single product has to lose its energy in collisions, so at a reactor's low pressure the rate can be far lower, or the product may fall apart in another way.", "Some of these results are doubtful; see the notes after them."], "notes_on_the_results": {"doubts": ["The rate is the singlet path's, which the reactants in their lowest spins can reach only by a change of spin. That crossing wasn't calculated, and can make it far slower.", "The triplet path has no rate, and may lie lower, so the real rate may be far higher than the one given."]}, "run_times": ["search over shapes, conformers and spins, with the learned potential OrbMol-v2, 2 runs (33 to 39 atoms): 263 to 1,124 s each on 16 vCPUs (AMD EPYC, Intel Xeon).", "ωB97X-D3(BJ) relaxations and vibrations, and single points in four functionals, in PySCF, 2 runs (33 to 39 atoms): 12,511 to 30,387 s each on 16 vCPUs (AMD EPYC, Intel Xeon).", "search over shapes, conformers and spins, with the learned potential OrbMol-v2 (6 atoms): 16 s on 4 vCPUs (AMD EPYC).", "ωB97X-D3(BJ) relaxations and vibrations, and single points in four functionals, in PySCF (6 atoms): 35 s on 4 vCPUs (AMD EPYC).", "search for a reaction's path, with the learned potential OrbMol-v2, 4 runs (39 atoms): 3,654 to 6,166 s each on 16 vCPUs (AMD EPYC).", "ωB97X-D3(BJ) saddle search and vibrations, and single points in four functionals, in PySCF, 2 runs (39 atoms): 33,841 to 45,728 s each on 16 vCPUs (AMD EPYC, Intel Xeon).", "ωB97X-D3(BJ) relaxation of a complex, its vibrations, and single points in four functionals, in PySCF (39 atoms): 25,876 s on 16 vCPUs (AMD EPYC)."]}